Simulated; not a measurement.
{"series": "Adsorption of SiMe3(NMe2) on bare HfO₂, beyond DFT", "what_changes": "its form and face", "about": "These values are gathered from the members' own records, and the series may have further members that aren't given here. A pair of members is compared in the methods that have both. The methods disagree on it if two put it in opposite orders, each by more than any stated margin, and it's otherwise too close to tell if one is within that margin. Signs are counted likewise. A percentage is null where the mean size is within the margin. Agreement between methods doesn't show that they're right.", "quantities": [{"quantity": "adsorption energy, in eV", "methods_and_checks": ["Plane-wave PAW DFT, with one adsorbate in a periodic slab's cell. A learned potential proposed the poses, r²SCAN+rVV10 relaxed the best, and the other functionals took its lowest structure, which they relaxed again on metals and left as it was elsewhere, so another form may be lower in them. Each value is for the lowest structure found in which the adsorbate stays whole, counted from the clean slab and the free adsorbate, and is negative for binding. A member that reacted in every start, or in effect in its lowest structure, is missing. Reactions weren't searched for and no barrier was calculated, so a member with no remark on a lower product may be only metastable too. Members can also differ in their cell, as each one's coverage shows, and unlike surfaces in their slab's thickness and in how fully they're ended. The methods beyond DFT are single points on r²SCAN+rVV10's structures. The RPA takes the whole slab and PBEsol's orbitals, and rSE adds renormalised single excitations. A CCSD(T)-corrected value is RPA+rSE's on the slab, or failing that r²SCAN+rVV10's, plus CCSD(T)'s difference from it on a capped cluster."], "members": [{"member": "bare monoclinic HfO₂(-111)", "note": "0.8 per nm²; N bonded to the surface's Hf at 2.51 Å; in r²SCAN+rVV10 its class is unchecked against measurements; in RPA+rSE its class is unchecked against measurements", "RPA+rSE": -1.45, "RPA": -1.18, "r²SCAN+rVV10": -1.42, "rev-vdW-DF2": -1.16, "RPBE-D3": -1.19, "HSE06-D3": -1.51, "ωB97M-V": -1.52}, {"member": "bare monoclinic HfO₂(001)", "note": "0.9 per nm²; N bonded to the surface's Hf at 2.39 Å, with 1 Hf–O bond of the slab opened; counted from a metastable form of the clean slab; in r²SCAN+rVV10 its class is unchecked against measurements; in RPA+rSE its class is unchecked against measurements", "RPA+rSE": -1.88, "RPA": -1.7, "r²SCAN+rVV10": -1.88, "rev-vdW-DF2": -1.47, "RPBE-D3": -1.46, "HSE06-D3": -2.02, "ωB97M-V": -1.93}], "agreement": {"margin": 0.05, "all methods": {"on_each_member's_sign": {"agree": 2, "disagree": 0}, "on_each_pair's_order": {"agree": 1, "disagree": 0}}, "RPA against RPA+rSE": {"on_each_member's_sign": {"agree": 2, "disagree": 0}, "on_each_pair's_order": {"agree": 1, "disagree": 0}, "mean_difference": 0.225, "mean_absolute_difference_as_percent_of_the_mean_size": 13.5, "mean_absolute_difference_in_changes_between_members_as_percent_of_their_mean_size": 20.9}, "r²SCAN+rVV10 against RPA+rSE": {"on_each_member's_sign": {"agree": 2, "disagree": 0}, "on_each_pair's_order": {"agree": 1, "disagree": 0}, "mean_difference": 0.015, "mean_absolute_difference_as_percent_of_the_mean_size": 0.9, "mean_absolute_difference_in_changes_between_members_as_percent_of_their_mean_size": 7.0}, "rev-vdW-DF2 against RPA+rSE": {"on_each_member's_sign": {"agree": 2, "disagree": 0}, "on_each_pair's_order": {"agree": 1, "disagree": 0}, "mean_difference": 0.35, "mean_absolute_difference_as_percent_of_the_mean_size": 21.0, "mean_absolute_difference_in_changes_between_members_as_percent_of_their_mean_size": 27.9}, "RPBE-D3 against RPA+rSE": {"on_each_member's_sign": {"agree": 2, "disagree": 0}, "on_each_pair's_order": {"agree": 1, "disagree": 0}, "mean_difference": 0.34, "mean_absolute_difference_as_percent_of_the_mean_size": 20.4, "mean_absolute_difference_in_changes_between_members_as_percent_of_their_mean_size": 37.2}, "HSE06-D3 against RPA+rSE": {"on_each_member's_sign": {"agree": 2, "disagree": 0}, "on_each_pair's_order": {"agree": 1, "disagree": 0}, "mean_difference": -0.1, "mean_absolute_difference_as_percent_of_the_mean_size": 6.0, "mean_absolute_difference_in_changes_between_members_as_percent_of_their_mean_size": 18.6}, "ωB97M-V against RPA+rSE": {"on_each_member's_sign": {"agree": 2, "disagree": 0}, "on_each_pair's_order": {"agree": 1, "disagree": 0}, "mean_difference": -0.06, "mean_absolute_difference_as_percent_of_the_mean_size": 3.6, "mean_absolute_difference_in_changes_between_members_as_percent_of_their_mean_size": 4.7}}}]}